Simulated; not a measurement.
{"series": "Pairs of Mg on a site of Ga with a defect on a site of Ga in zinc-blende GaP, at the charge -2", "what_changes": "the partner", "about": "These values are gathered from the members' own records, and the series may have further members that aren't given here. A pair of members is compared in the methods that have both. The methods disagree on it if two put it in opposite orders, each by more than any stated margin, and it's otherwise too close to tell if one is within that margin. Signs are counted likewise. A percentage is null where the mean size is within the margin. Agreement between methods doesn't show that they're right.", "quantities": [{"quantity": "the relaxation volume with the Fermi level tied to the valence band's edge, in Å³", "methods_and_checks": ["Plane-wave PAW DFT, from supercells' stresses, with each method on its own lattice. Against measurements, and as a share of their mean size, HSE06 missed the volumes of 12 dopants in Si, Ge, GaAs and diamond by 20% on average, the pressure shifts of 16 levels in Si, Ge, GaAs and InP by 19%, and the traceless dipoles of 6 defects in Si and diamond by 26%, with every clear sign right. Most of those levels' shifts are largely the band's own. No other host was checked, and so no oxide or nitride."], "members": [{"member": "Cd on a site of Ga", "note": "In the search this pair lay above its separated parts at every Fermi level, so it isn't bound, and would last only while they can't move.", "HSE06": 16.3, "DD-r²SCAN": 16.7, "r²SCAN": 16.5}, {"member": "a vacancy of Ga", "HSE06": -14.0, "DD-r²SCAN": -12.7, "r²SCAN": -13.1}], "agreement": {"margin": 0.7, "all methods": {"on_each_member's_sign": {"agree": 2, "disagree": 0}, "on_each_pair's_order": {"agree": 1, "disagree": 0}}, "DD-r²SCAN against HSE06": {"on_each_member's_sign": {"agree": 2, "disagree": 0}, "on_each_pair's_order": {"agree": 1, "disagree": 0}, "mean_difference": 0.85, "mean_absolute_difference_as_percent_of_the_mean_size": 5.6, "mean_absolute_difference_in_changes_between_members_as_percent_of_their_mean_size": 3.0}, "r²SCAN against HSE06": {"on_each_member's_sign": {"agree": 2, "disagree": 0}, "on_each_pair's_order": {"agree": 1, "disagree": 0}, "mean_difference": 0.55, "mean_absolute_difference_as_percent_of_the_mean_size": 3.6, "mean_absolute_difference_in_changes_between_members_as_percent_of_their_mean_size": 2.3}}}]}